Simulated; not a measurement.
{"property": "local vibrational modes of a defect", "host": "Hf₀.₅Zr₀.₅O₂ in hafnia's polar orthorhombic form, with Hf and Zr in alternate (001) planes", "formula": "HfZrO4", "defect": "La on a site of Zr paired with N on a site of O", "symbol": "La_Zr–N_O", "charge": "+2", "space_group_of_the_host": "Pc", "series": ["Local modes of N on a site of O paired with another defect, in Hf₀.₅Zr₀.₅O₂ in hafnia's polar orthorhombic form, with Hf and Zr in alternate (001) planes", "Local modes of La_Zr–N_O in Hf₀.₅Zr₀.₅O₂ in hafnia's polar orthorhombic form, with Hf and Zr in alternate (001) planes, by charge", "Local modes of La_Zr–N_O(+2) across hosts"], "method": "Every value is calculated by DFT, and not measured, in the plane-wave PAW program VASP 6.6.1, and is in the meta-GGA r²SCAN unless it's under another method's name. The cell has 96 sites, on the lattice of r²SCAN in our DFT code, with one mean-value k-point, a cutoff of 500 eV and the PAW files Hf_sv_GW, La_GW, N_GW_new, O_GW_new and Zr_sv_GW. Its charge has a uniform background, and its forces no correction for that. Each run began with a rough one in PBEsol, from neutral atoms, whose mismatch in charge can set off a BRMIX warning there. The form and spin that it starts from were the lowest at this charge in HSE06, in a search of many sites, shapes and spins in our DFT code, on an earlier build, in which this charge is stable for some Fermi levels. That leaves out states whose carrier spreads into the host's bands. Such a search misses a lower form in about 4% of cases. r²SCAN relaxed that start, and moved the light atom (N#1) by ±0.02 Å along three axes. The other force constants began as the perfect supercell's in r²SCAN, with guessed springs for new bonds. Those that a local mode needs were then calculated, by further moves along it, until at least 95% of it lay along calculated moves. That analysis is by our own code. To compare methods, the screened hybrid HSE06 and the GGAs PBEsol and RPBE were each set to relax the defect in that cell, and to move it there along the highest of those modes, up to three (only the highest of a degenerate set), allowing for a small change in their shape. All keep that one lattice. Each method's own would change its values. There is no dispersion term, spin–orbit coupling, temperature or zero-point expansion of the lattice.", "lab_check": "For modes of heavier atoms, r²SCAN passed a check against 45 measured lines in semiconductors, with none in an oxide. It found no mode for one. Its harmonic values of the rest were 2.0% off on average and 9% at worst, and its changes between defects in one host were 8% off, with the right sign in 269 of the 270 that were over 3%. HSE06 was about 2% off, and PBEsol and RPBE 3 to 4% too low. Over both H and heavier atoms, 45 isotope shifts were 4.6% off. Most of the measured lines were read in abstracts, reviews and tables, and no mode in a gap of the host's bands was among them.", "known_error": "In 95 defects in oxides, nitrides and other crystals with wide gaps, a cell of about twice this size changed local modes by 0.5% on average and 2.6% at most, but for one that relaxed otherwise. A 2×2×2 k-mesh changed those of about 120 defects by 0.2% on average and 3% at most. Harder PAW files at 950 eV changed 115 defects' modes by 0.5% on average and 7% at most. Moving every atom changed three defects' by at most 0.2%. A mode near a band's edge can count as local in one cell and not in another, and one can be missed if it's weakly localised, above all in a gap, or if it lies mostly on a displaced neighbour. Under 1,000 cm⁻¹ HSE06's values, which come from its forces, are now and then rough. ", "definitions": "A local mode here lies outside the perfect crystal's phonon bands (over 1% above their top, or in a gap and 2.5% clear of them), and has at least 30% of its kinetic energy on the light atoms and their neighbours. The defect's other atoms may have modes of their own, which are given apart, and only where they were calculated and lie over 2% above the bands. The point group is that of the atoms within about 3 Å of the defect, to 0.05 Å. Modes that it makes degenerate are given as one, at their mean, since the cell's shape and its k-points can split them, and can lower the point group too. Wavenumbers are harmonic unless they're called anharmonic, and are for each element's commonest isotope. Whether a mode shows in infrared absorption or Raman scattering isn't calculated. A light atom's force constants and own wavenumbers are with every other atom held, along its three principal axes, and aren't lines of a spectrum. Its quartiles are those of the wavenumbers among which its kinetic energy along that axis is shared once all atoms move. Inside the host's bands these are rough, since they rest mostly on the perfect crystal's force constants, and are no sharp lines. A small v is a vacancy.", "structure_in_r²SCAN": {"shape": "One La lies on a 7-fold site of Zr, with 7 O at 2.20 to 2.80 Å and 1 N at 3.18 Å. One N lies between the sites, with 2 O at 1.47 Å, 2 Hf at 2.12 to 2.28 Å and 1 La at 3.18 Å. A 3-fold site of O is empty, 2.12 Å from the La and 1.11 Å from the N. Those two atoms are 3.18 Å apart. Of the host's other atoms, these have drawn apart: Hf–O from 2.14 to 2.82 Å.", "point_group": "C1", "atoms_Å": {"N#1": "0.000 0.000 0.000", "O#2": "-0.420 0.237 1.383", "O#3": "-1.286 -0.209 -0.685", "Hf#4": "-1.115 1.800 -0.065", "Hf#5": "1.705 -1.517 -0.011", "La#6": "1.410 1.262 -2.558"}, "largest_force_left_eV/Å": 0.007}, "electrons_in_r²SCAN": {"net_spin_μB": 0, "least_gap_within_one_spin_at_the_k_point_eV": 3.99, "energies_of_other_net_spins_above_it_unrelaxed_eV": {"2 μB": 3.8}}, "top_of_the_host's_phonon_bands_in_r²SCAN": "784 cm⁻¹, from the force constants of a perfect cell of 144 sites. Those lack the long-range field of the longest longitudinal optical waves, which may lie higher, or in a gap. Without that field a gap among the optical bands can also close, and a mode in it then isn't listed.", "local_modes": [{"r²SCAN_wavenumber_cm⁻¹": 936, "degeneracy": 1, "lies": "19% above the host's phonon bands", "shares_of_its_kinetic_energy": {"N#1": 0.65, "O#2": 0.19, "O#3": 0.14}, "moves_for_a_longest_of_1": {"N#1": "0.91 -0.25 -0.34", "O#2": "-0.27 -0.05 0.42", "O#3": "-0.41 -0.09 -0.09"}, "changes_of_bonds_with_those_moves": {"N#1–O#2": 1.09, "N#1–O#3": 1.02, "N#1–Hf#4": 0.69, "N#1–Hf#5": -0.86, "N#1–La#6": -0.58}, "isotopes_in_r²SCAN": [{"change": "¹⁵N in place of ¹⁴N at N#1", "wavenumber_cm⁻¹": 916, "shift_cm⁻¹": -20.4}], "by_method_cm⁻¹": {"r²SCAN": 936, "HSE06": 998, "PBEsol": 935, "RPBE": 912}, "methods'_range_as_%_of_their_mean": 9.0}], "light_atoms_in_r²SCAN": [{"atom": "N#1", "neighbours_Å": {"O#2": 1.465, "O#3": 1.472, "Hf#4": 2.118, "Hf#5": 2.282, "La#6": 3.182}, "principal_axes": [{"axis": "-0.88 0.41 0.25", "force_constant_eV/Å²": 33.5, "own_wavenumber_cm⁻¹": 806, "quartiles_cm⁻¹": [640, 940, 940]}, {"axis": "-0.24 -0.83 0.50", "force_constant_eV/Å²": 16.7, "own_wavenumber_cm⁻¹": 569, "quartiles_cm⁻¹": [400, 640, 640]}, {"axis": "0.42 0.38 0.83", "force_constant_eV/Å²": 15.4, "own_wavenumber_cm⁻¹": 546, "quartiles_cm⁻¹": [260, 630, 690]}]}], "bonds_by_method_Å": {"mean from N#1 to O#2 and O#3": {"r²SCAN": 1.469, "HSE06": 1.443, "PBEsol": 1.459, "RPBE": 1.478}}, "host_crystal": {"primitive_cell_Å": ["0.0000 5.0511 0.0000", "-0.0077 0.0000 5.0781", "5.2654 0.0000 -0.0080"], "supercell_matrices": {"96 sites": [[0, 0, 2], [1, 2, 0], [-2, 0, 1]]}}, "run_times": ["r²SCAN relaxation, force constants and local modes, in VASP, in the small cell (96 atoms): 3,848 s on 16 vCPUs (AMD EPYC).", "HSE06 relaxation and displacements, in VASP, in the small cell (96 atoms): 11,008 s on 32 vCPUs (AMD EPYC).", "PBEsol relaxation and displacements, in VASP, in the small cell (96 atoms): 1,897 s on 16 vCPUs (Intel Xeon).", "RPBE relaxation and displacements, in VASP, in the small cell (96 atoms): 1,845 s on 16 vCPUs (AMD EPYC).", "r²SCAN single point at another spin, in VASP, in the small cell (96 atoms): 443 s on 16 vCPUs (Intel Xeon)."]}